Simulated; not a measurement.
{"material": "Fm-3m MgO(100) on I-42m Cu₂CdSnTe₄(001)", "family": "junctions of semiconductors and insulators", "design": {"substrate": "Cu2CdSnTe4", "film": "MgO", "fit": 1}, "method": "One abrupt interface between two stoichiometric slabs in vacuum, at 0 K, with the film strained to the substrate. Indices are on the axes of each space group's standard setting. Each crystal was relaxed beforehand in r²SCAN+rVV10 in VASP. The learned potential PET-MAD ranked its faces and endings, and with D3 chose the arrangement, and but for magnetic metals and some other magnets set the film's thinning and inner displacements and each slab's far face, which DFT holds as they are. r²SCAN+rVV10 in our DFT code (PAW, 480 eV, dipole correction) relaxed up to 6 Å on each side of the interface, and the same atoms of each slab alone, for up to three pairs of endings. The values are those of the pair with the highest work of separation less the cost of its two cuts, which is the potential's less what the bare slabs gain in DFT. Band edges are those of the unstrained bulk crystals in HSE06, plus any spin–orbit shift from r²SCAN in VASP, lined up by the atoms' potentials in each slab's middle, and followed to the interface along any field there.", "check_against_measurements": {"summary": "The valence offsets were compared with published measurements on 103 pairs, whatever face was measured, and the conduction offsets on 40, many of them derived from measured gaps. They were 0.91 and 0.93 eV off (root mean square). Half of the valence offsets were within 0.38 eV, but 19 missed by over 1 eV, and the worst by 3.9 eV. Sorted afterwards, those with a face that is said to be made neutral by a partly filled plane, or with a warning of a field, did no better than predicting no change, and those with a gap of over 6 eV were about 1.2 eV off. The work and the dipole are unchecked. About a fifth of the library was added after this comparison: most of its magnets, ordered alloys and semimetals, every crystal of over 24 atoms, and those with Pr, Nd or a noble gas.", "properties": {"valence offset": {"bar": "missed, with a mean error in a change of 0.92 eV, against a bar of 0.35 and 1.76 for predicting no change", "least_change_taken_as_resolved": "0.95 eV"}, "conduction offset": {"bar": "missed, with a mean error in a change of 0.70 eV, against a bar of 0.35 and 1.42 for predicting no change", "least_change_taken_as_resolved": "0.95 eV"}}}, "warnings": ["Spin–orbit coupling may close or invert Cu₂CdSnTe₄'s gap, which these edges don't allow for, so they may be out by a few tenths of an eV.", "Nothing tests how far the two crystals would react in time, or whether this interface could be grown. Other faces, endings or oxygen contents can give very different values."], "caution": "Some of these results are doubtful; see the notes after them.", "substrate": {"formula": "Cu2CdSnTe4", "space_group": "I-42m", "lattice_lengths_A": [6.214, 6.214, 12.35], "face": "(001)", "cells_in_the_ending": 1, "outer_planes_before_relaxing": "Cu, Te₂ at 1.3 Å (the cut goes through a plane of Cu₂, and leaves it partly filled, with Cu)", "on_the_relaxed_bare_face": "each element's outermost atom lies at a depth of 0.0 Å for Te, 0.0 Å for Cu, 1.7 Å for Cd and 1.8 Å for Sn", "hse06_gap_eV": 0.51, "r2scan_rvv10_gap_without_spin_orbit_coupling_eV": 0.17, "spin_orbit_coupling_included": true, "bare_ionisation_energy_eV": 4.88, "bare_electron_affinity_eV": 4.37}, "film": {"formula": "MgO", "space_group": "Fm-3m", "lattice_lengths_A": [4.185, 4.185, 4.185], "face": "(100)", "cells_in_the_ending": 1, "outer_planes_before_relaxing": "MgO, MgO at 2.1 Å", "on_the_relaxed_bare_face": "each element's outermost atom lies at a depth of 0.0 Å for O and 0.0 Å for Mg", "note": "The lattice lengths are the unstrained crystal's, and the bare levels the strained film's.", "hse06_gap_eV": 6.69, "r2scan_rvv10_gap_without_spin_orbit_coupling_eV": 5.78, "spin_orbit_coupling_included": false, "bare_ionisation_energy_eV": 6.26, "bare_electron_affinity_eV": -0.44}, "fit": "9 cells of MgO(100) on 2 of Cu₂CdSnTe₄(001), with [01-1] along [110], in 77.2 Å² and 226 atoms; the film is strained by −1.0% and −1.0% in the plane and +0.8% along its normal", "values": {"valence_offset_eV": -2.16, "conduction_offset_eV": 4.02, "work_of_separation_J_per_m2": 0.4, "shortest_distance_across_A": 2.03, "interface_dipole_eV": -0.79, "alignment": "straddling (type I), with the lower conduction edge in Cu₂CdSnTe₄ and the higher valence edge in Cu₂CdSnTe₄"}, "standard_errors": {}, "definitions": {"valence_offset_eV": "The film's valence edge less the substrate's.", "conduction_offset_eV": "The film's conduction edge less the substrate's.", "work_of_separation_J_per_m2": "The energy to part the interface into two relaxed slabs, with the film still strained.", "shortest_distance_across_A": "The shortest distance between an atom of the substrate and one of the film.", "interface_dipole_eV": "How far joining raises the film's levels against the substrate's, from where a common vacuum level puts them."}, "search": ["the learned potential PET-MAD, with D3's dispersion, relaxed 32 placings, and has a work of separation of 0.55 J/m² for this one", "Cu₂CdSnTe₄ ends, before relaxing and in one cell of its face, in Cu, Te₂ at 1.3 Å (the cut goes through a plane of Cu₂, and leaves it partly filled, with Cu)", "MgO ends, before relaxing and in one cell of its face, in MgO, MgO at 2.1 Å"], "other_endings": [], "bonding": "shortest distance across 2.03 Å (O–Cu, the film's atom first); contacts within 1.17 times their covalent radii and 0.7 Å of both atoms' shortest: O–Cu 1.3 per nm² at 2.03 Å, Mg–Te 2.6 per nm² at 3.26 Å", "structure": {"cell_A": [[6.214, 6.214, 0.0], [-6.214, 6.214, 0.0], [0.0, 0.0, 56.0]], "symbols": "Cu Te Te Cd Sn Te Te Cu Cu Te Te Cd Sn Te Te Cu Cu Te Te Cd Sn Te Te Cu Cu Te Te Cd Sn Te Te Cu Cu Te Te Cd Sn Te Te Cu Cu Te Te Cd Sn Te Te Cu Cu Te Te Cd Sn Te Te Cu Cu Te Te Cd Sn Te Te Cu Mg O Mg O Mg O Mg O Mg O Mg O Mg O Mg O Mg O Mg O Mg O Mg O Mg O Mg O Mg O Mg O Mg O Mg O Mg O Mg O Mg O Mg O Mg O Mg O Mg O Mg O Mg O Mg O Mg O Mg O Mg O Mg O Mg O Mg O Mg O Mg O Mg O Mg O Mg O Mg O Mg O Mg O Mg O Mg O Mg O Mg O Mg O Mg O Mg O Mg O Mg O Mg O Mg O Mg O Mg O Mg O Mg O Mg O Mg O Mg O Mg O Mg O Mg O Mg O Mg O Mg O Mg O Mg O Mg O Mg O Mg O Mg O Mg O Mg O Mg O Mg O Mg O Mg O Mg O Mg O Mg O", "substrate_atoms": 64, "positions_from_the_learned_potential_A": [[-3.1, 6.24, 7.0], [-1.33, 7.89, 6.99], [1.37, 4.56, 6.99], [-3.11, 9.31, 8.7], [-0.0, 12.42, 8.77], [-4.66, 7.75, 10.51], [4.66, 4.67, 10.5], [0.0, 3.11, 11.83], [-3.11, 6.21, 11.83], [1.57, 4.65, 13.17], [-1.57, 7.78, 13.17], [0.0, 0.0, 14.92], [3.11, 3.11, 14.92], [4.65, 4.65, 16.67], [1.57, 1.57, 16.67], [-3.11, 6.21, 18.01], [0.0, 3.11, 18.01], [-1.54, 7.75, 19.34], [1.54, 4.67, 19.34], [3.11, 3.11, 21.1], [0.0, 0.0, 21.1], [1.54, 1.54, 22.85], [4.67, 4.67, 22.85], [0.0, 3.11, 24.18], [-3.11, 6.21, 24.18], [1.49, 4.71, 25.49], [-1.59, 7.81, 25.54], [-6.09, 6.28, 27.33], [3.07, 3.2, 27.2], [4.57, 4.79, 28.98], [-4.43, 7.8, 29.06], [-0.02, 3.08, 29.93], [3.11, 6.24, 7.0], [-1.33, 1.68, 6.99], [1.37, 10.78, 6.99], [3.1, 9.31, 8.7], [-0.0, 6.21, 8.77], [1.55, 7.75, 10.51], [-1.56, 4.67, 10.5], [0.0, 9.32, 11.83], [3.11, 6.21, 11.83], [-4.65, 4.65, 13.17], [-1.57, 1.57, 13.17], [0.0, 6.21, 14.92], [-3.11, 3.11, 14.92], [-1.57, 4.65, 16.67], [1.57, 7.78, 16.67], [3.11, 6.21, 18.01], [-0.0, 9.32, 18.01], [4.67, 7.75, 19.34], [1.54, 10.89, 19.34], [-3.11, 3.11, 21.1], [0.0, 6.21, 21.1], [1.54, 7.75, 22.85], [-1.54, 4.67, 22.85], [0.0, 9.32, 24.18], [3.11, 6.21, 24.18], [1.58, 10.83, 25.54], [-1.49, 1.5, 25.49], [-0.15, 6.14, 27.32], [3.13, 9.21, 27.2], [-1.8, 4.61, 29.05], [1.73, 7.51, 28.96], [0.02, 9.24, 28.95], [-4.17, 5.13, 49.0], [-2.1, 5.13, 49.01], [-2.1, 5.14, 46.9], [-4.17, 5.14, 46.88], [-0.03, 5.14, 44.79], [-2.1, 5.14, 44.77], [-2.1, 5.14, 42.68], [-2.1, 7.21, 42.68], [-4.17, 5.14, 40.57], [-2.1, 5.14, 40.57], [-2.1, 5.14, 38.46], [-2.1, 3.07, 38.46], [-4.17, 5.13, 36.35], [-2.1, 5.13, 36.38], [-2.1, 5.14, 34.25], [-4.18, 5.13, 34.29], [-4.17, 5.13, 32.15], [-2.1, 5.15, 32.2], [-2.1, 7.21, 49.0], [-0.03, 7.21, 49.01], [-0.03, 7.21, 46.9], [-2.1, 7.21, 46.88], [2.04, 7.21, 44.79], [-0.03, 7.21, 44.77], [-0.03, 7.21, 42.68], [-0.03, 9.28, 42.68], [-2.1, 7.21, 40.57], [-0.03, 7.21, 40.57], [-0.03, 7.21, 38.46], [-0.03, 5.14, 38.46], [-2.1, 7.21, 36.35], [-0.03, 7.21, 36.38], [-0.03, 7.22, 34.24], [-2.1, 7.21, 34.29], [-2.11, 7.21, 32.15], [-0.04, 7.21, 32.15], [-0.03, 9.28, 49.0], [2.04, 9.28, 49.01], [2.04, 9.28, 46.9], [-0.03, 9.28, 46.88], [-2.1, 3.06, 44.79], [2.04, 9.28, 44.77], [2.04, 9.28, 42.68], [-4.17, 5.14, 42.68], [-0.03, 9.28, 40.57], [2.04, 9.28, 40.57], [2.04, 9.28, 38.46], [2.04, 7.21, 38.46], [-0.03, 9.28, 36.34], [2.04, 9.28, 36.38], [2.04, 9.28, 34.24], [-0.03, 9.28, 34.27], [-0.03, 9.28, 32.1], [2.04, 9.29, 32.17], [-2.1, 3.06, 49.0], [-0.03, 3.06, 49.01], [-0.03, 3.06, 46.9], [-2.1, 3.06, 46.88], [2.04, 3.06, 44.79], [-0.03, 3.07, 44.77], [-0.03, 3.07, 42.68], [-0.03, 5.14, 42.68], [-2.1, 3.07, 40.57], [-0.03, 3.07, 40.57], [-0.03, 3.07, 38.46], [-0.03, 1.0, 38.46], [-2.1, 3.06, 36.34], [-0.03, 3.07, 36.37], [-0.03, 3.06, 34.25], [-2.09, 3.06, 34.26], [-2.13, 3.07, 32.12], [-0.03, 3.06, 32.08], [-0.03, 5.13, 49.0], [2.04, 5.13, 49.01], [2.04, 5.14, 46.9], [-0.03, 5.14, 46.88], [4.11, 5.14, 44.79], [2.04, 5.14, 44.77], [2.04, 5.14, 42.68], [2.04, 7.21, 42.68], [-0.03, 5.14, 40.57], [2.04, 5.14, 40.57], [2.04, 5.14, 38.46], [2.04, 3.07, 38.46], [-0.03, 5.14, 36.34], [2.04, 5.14, 36.37], [2.05, 5.14, 34.22], [-0.03, 5.13, 34.27], [-0.03, 5.17, 32.15], [2.03, 5.13, 32.14], [2.04, 7.21, 49.0], [4.11, 7.21, 49.01], [4.11, 7.21, 46.9], [2.04, 7.21, 46.88], [-0.03, 0.99, 44.79], [4.11, 7.21, 44.77], [4.11, 7.21, 42.68], [-2.1, 3.07, 42.68], [2.04, 7.21, 40.57], [4.11, 7.21, 40.57], [4.11, 7.21, 38.46], [4.11, 5.14, 38.46], [2.04, 7.21, 36.34], [4.11, 7.21, 36.37], [4.11, 7.2, 34.23], [2.04, 7.21, 34.26], [2.05, 7.22, 32.07], [4.12, 7.21, 32.14], [-0.03, 0.99, 49.0], [-4.17, 7.21, 49.01], [-4.17, 7.21, 46.9], [-0.03, 0.99, 46.88], [-2.1, 7.21, 44.79], [-4.17, 7.21, 44.77], [-4.17, 7.21, 42.68], [2.04, 3.07, 42.68], [-0.03, 1.0, 40.57], [-4.17, 7.21, 40.57], [-4.17, 7.21, 38.46], [-4.17, 5.14, 38.46], [-0.03, 0.99, 36.34], [-4.17, 7.21, 36.38], [-4.17, 7.21, 34.25], [-0.03, 1.0, 34.27], [-0.03, 0.96, 32.15], [-4.18, 7.19, 32.2], [2.04, 3.06, 49.0], [-2.1, 9.28, 49.01], [-2.1, 9.28, 46.9], [2.04, 3.06, 46.88], [-0.03, 9.28, 44.79], [-2.1, 9.28, 44.77], [-2.1, 9.28, 42.68], [4.11, 5.14, 42.68], [2.04, 3.07, 40.57], [-2.1, 9.28, 40.57], [-2.1, 9.28, 38.46], [-2.1, 7.21, 38.46], [2.04, 3.07, 36.34], [-2.1, 9.28, 36.38], [-2.1, 9.28, 34.23], [2.03, 3.07, 34.26], [2.07, 3.06, 32.12], [-2.1, 9.27, 32.17], [4.11, 5.13, 49.0], [-0.03, 11.35, 49.01], [-0.03, 11.35, 46.9], [4.11, 5.14, 46.88], [-4.17, 5.14, 44.79], [-0.03, 11.35, 44.77], [-0.03, 11.35, 42.68], [-0.03, 1.0, 42.68], [4.11, 5.14, 40.57], [-0.03, 11.35, 40.57], [-0.03, 11.35, 38.46], [-0.03, 9.28, 38.46], [4.11, 5.14, 36.34], [-0.03, 11.35, 36.38], [-0.04, 11.34, 34.24], [4.11, 5.14, 34.26], [4.11, 5.13, 32.07], [-0.02, 11.35, 32.15]], "relaxed_positions_A": [[-3.1, 6.24, 7.0], [-1.33, 7.89, 6.99], [1.37, 4.56, 6.99], [-3.11, 9.31, 8.7], [-0.0, 12.42, 8.77], [-4.66, 7.75, 10.51], [4.66, 4.67, 10.5], [0.0, 3.11, 11.83], [-3.11, 6.21, 11.83], [1.57, 4.65, 13.17], [-1.57, 7.78, 13.17], [0.0, 0.0, 14.92], [3.11, 3.11, 14.92], [4.65, 4.65, 16.67], [1.57, 1.57, 16.67], [-3.11, 6.21, 18.01], [0.0, 3.11, 18.01], [-1.54, 7.75, 19.34], [1.54, 4.67, 19.34], [3.11, 3.11, 21.1], [0.0, 0.0, 21.1], [1.54, 1.54, 22.85], [4.67, 4.67, 22.85], [0.0, 3.11, 24.18], [-3.11, 6.21, 24.18], [1.5, 4.7, 25.47], [-1.58, 7.8, 25.52], [-6.12, 6.27, 27.31], [3.04, 3.17, 27.21], [4.52, 4.8, 28.96], [-4.48, 7.78, 29.05], [-0.01, 3.09, 30.02], [3.11, 6.24, 7.0], [-1.33, 1.68, 6.99], [1.37, 10.78, 6.99], [3.1, 9.31, 8.7], [-0.0, 6.21, 8.77], [1.55, 7.75, 10.51], [-1.56, 4.67, 10.5], [0.0, 9.32, 11.83], [3.11, 6.21, 11.83], [-4.65, 4.65, 13.17], [-1.57, 1.57, 13.17], [0.0, 6.21, 14.92], [-3.11, 3.11, 14.92], [-1.57, 4.65, 16.67], [1.57, 7.78, 16.67], [3.11, 6.21, 18.01], [0.0, 9.32, 18.01], [4.67, 7.75, 19.34], [1.54, 10.89, 19.34], [-3.11, 3.11, 21.1], [0.0, 6.21, 21.1], [1.54, 7.75, 22.85], [-1.54, 4.67, 22.85], [0.0, 9.32, 24.18], [3.11, 6.21, 24.18], [1.58, 10.84, 25.53], [-1.5, 1.51, 25.48], [-0.1, 6.15, 27.3], [3.17, 9.25, 27.21], [-1.73, 4.64, 29.05], [1.72, 7.59, 28.95], [0.0, 9.29, 28.97], [-4.17, 5.14, 49.07], [-2.1, 5.14, 49.09], [-2.1, 5.14, 46.97], [-4.17, 5.14, 46.96], [-0.03, 5.14, 44.87], [-2.1, 5.14, 44.85], [-2.1, 5.14, 42.76], [-2.1, 7.21, 42.76], [-4.17, 5.14, 40.65], [-2.1, 5.14, 40.65], [-2.1, 5.14, 38.54], [-2.1, 3.07, 38.54], [-4.17, 5.14, 36.43], [-2.1, 5.14, 36.43], [-2.1, 5.14, 34.32], [-4.18, 5.14, 34.33], [-4.17, 5.14, 32.22], [-2.1, 5.15, 32.23], [-2.1, 7.21, 49.07], [-0.03, 7.21, 49.09], [-0.03, 7.21, 46.97], [-2.1, 7.21, 46.96], [2.04, 7.21, 44.87], [-0.03, 7.21, 44.85], [-0.03, 7.21, 42.76], [-0.03, 9.28, 42.76], [-2.1, 7.21, 40.65], [-0.03, 7.21, 40.65], [-0.03, 7.21, 38.54], [-0.03, 5.14, 38.54], [-2.1, 7.21, 36.43], [-0.03, 7.21, 36.43], [-0.03, 7.22, 34.31], [-2.1, 7.21, 34.33], [-2.1, 7.21, 32.22], [-0.03, 7.22, 32.18], [-0.03, 9.28, 49.07], [2.04, 9.28, 49.09], [2.04, 9.28, 46.97], [-0.03, 9.28, 46.96], [-2.1, 3.07, 44.87], [2.04, 9.28, 44.85], [2.04, 9.28, 42.76], [-4.17, 5.14, 42.76], [-0.03, 9.28, 40.65], [2.04, 9.28, 40.65], [2.04, 9.28, 38.54], [2.04, 7.21, 38.54], [-0.03, 9.28, 36.42], [2.04, 9.28, 36.43], [2.04, 9.28, 34.31], [-0.03, 9.28, 34.32], [-0.03, 9.28, 32.2], [2.04, 9.29, 32.2], [-2.1, 3.07, 49.07], [-0.03, 3.07, 49.09], [-0.03, 3.07, 46.97], [-2.1, 3.07, 46.96], [2.04, 3.07, 44.87], [-0.03, 3.07, 44.85], [-0.03, 3.07, 42.76], [-0.03, 5.14, 42.76], [-2.1, 3.07, 40.65], [-0.03, 3.07, 40.65], [-0.03, 3.07, 38.54], [-0.03, 1.0, 38.54], [-2.1, 3.07, 36.43], [-0.03, 3.07, 36.43], [-0.03, 3.07, 34.34], [-2.09, 3.07, 34.3], [-2.14, 3.07, 32.2], [-0.03, 3.07, 32.05], [-0.03, 5.14, 49.07], [2.04, 5.14, 49.09], [2.04, 5.14, 46.97], [-0.03, 5.14, 46.96], [4.11, 5.14, 44.87], [2.04, 5.14, 44.85], [2.04, 5.14, 42.76], [2.04, 7.21, 42.76], [-0.03, 5.14, 40.65], [2.04, 5.14, 40.65], [2.04, 5.14, 38.54], [2.04, 3.07, 38.54], [-0.03, 5.14, 36.43], [2.04, 5.14, 36.42], [2.05, 5.14, 34.3], [-0.03, 5.13, 34.31], [-0.03, 5.18, 32.22], [2.03, 5.13, 32.18], [2.04, 7.21, 49.07], [4.11, 7.21, 49.09], [4.11, 7.21, 46.97], [2.04, 7.21, 46.96], [-0.03, 1.0, 44.87], [4.11, 7.21, 44.85], [4.11, 7.21, 42.76], [-2.1, 3.07, 42.76], [2.04, 7.21, 40.65], [4.11, 7.21, 40.65], [4.11, 7.21, 38.54], [4.11, 5.14, 38.54], [2.04, 7.21, 36.42], [4.11, 7.21, 36.42], [4.11, 7.21, 34.3], [2.04, 7.21, 34.31], [2.05, 7.22, 32.18], [4.12, 7.22, 32.18], [-0.03, 0.99, 49.07], [-4.17, 7.21, 49.09], [-4.17, 7.21, 46.97], [-0.03, 1.0, 46.96], [-2.1, 7.21, 44.87], [-4.17, 7.21, 44.85], [-4.17, 7.21, 42.76], [2.04, 3.07, 42.76], [-0.03, 1.0, 40.65], [-4.17, 7.21, 40.65], [-4.17, 7.21, 38.54], [-4.17, 5.14, 38.54], [-0.03, 1.0, 36.43], [-4.18, 7.21, 36.43], [-4.17, 7.21, 34.32], [-0.03, 1.01, 34.31], [-0.03, 0.96, 32.22], [-4.18, 7.21, 32.22], [2.04, 3.07, 49.07], [-2.1, 9.28, 49.09], [-2.1, 9.28, 46.97], [2.04, 3.07, 46.96], [-0.03, 9.28, 44.87], [-2.1, 9.28, 44.85], [-2.1, 9.28, 42.76], [4.11, 5.14, 42.76], [2.04, 3.07, 40.65], [-2.1, 9.28, 40.65], [-2.1, 9.28, 38.54], [-2.1, 7.21, 38.54], [2.04, 3.07, 36.43], [-2.1, 9.28, 36.43], [-2.1, 9.28, 34.31], [2.03, 3.07, 34.3], [2.08, 3.07, 32.2], [-2.1, 9.27, 32.2], [4.11, 5.14, 49.07], [-0.03, 11.35, 49.09], [-0.03, 11.35, 46.97], [4.11, 5.14, 46.96], [-4.17, 5.14, 44.87], [-0.03, 11.35, 44.85], [-0.03, 11.35, 42.76], [-0.03, 1.0, 42.76], [4.11, 5.14, 40.65], [-0.03, 11.35, 40.65], [-0.03, 11.35, 38.54], [-0.03, 9.28, 38.54], [4.11, 5.14, 36.42], [-0.03, 11.36, 36.43], [-0.03, 11.35, 34.31], [4.11, 5.14, 34.31], [4.11, 5.14, 32.17], [-0.03, 11.35, 32.18]], "largest_force_eV_per_A": 0.013}, "notes_on_the_results": {"known_limit": "Our DFT code often warns that a k-mesh, which is shifted off Γ, lacks the crystal's symmetry. For 107 bulk crystals with that warning, the HSE06 gaps were within 0.1 eV of VASP's. Its effect on the slabs is untested. ", "warnings": ["Cu₂CdSnTe₄'s bare levels, and so the dipole, are those of its partly filled plane, and may be far from a real surface's. So may the line-up, where the crystals hardly bond.", "The joined cell has rearranged, moving an atom of Cu in Cu₂CdSnTe₄ by 1.4 Å, and another search could end elsewhere.", "Alone, the slab of Cu₂CdSnTe₄ has rearranged, moving an atom of Cu by 1.3 Å. Its bare levels are that slab's, and the work is measured against it."]}, "run_times": ["structure search with the learned potential PET-MAD and D3 (226 atoms): 271 s on 16 vCPUs (AMD EPYC).", "r²SCAN+rVV10 potentials and edges of a bulk crystal in our DFT code, 2 runs (2 to 8 atoms): 6 to 8 s each on 16 vCPUs (AMD EPYC, Intel Xeon).", "HSE06 band edges of a bulk crystal in our DFT code, 2 runs (2 to 8 atoms): 4 to 22 s each on 16 vCPUs (AMD EPYC, Intel Xeon).", "r²SCAN+rVV10 relaxation of a slab in our DFT code, 3 runs (64 to 226 atoms): 71 to 1,748 s each on 16 vCPUs (Intel Xeon).", "r²SCAN+rVV10 single point of a slab in our DFT code, 3 runs (64 to 226 atoms): 121 to 1,674 s each on 16 vCPUs (Intel Xeon)."]}